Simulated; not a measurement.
{"material": "Immm V₃B₄(001) on Pmc2₁ AlGaN₂(010) [wurtzite (10-10)]", "family": "metals on semiconductors and insulators", "design": {"substrate": "AlGaN2", "film": "V3B4", "fit": 1}, "method": "One abrupt interface between two stoichiometric slabs in vacuum, at 0 K, with the film strained to the substrate. Indices are on the axes of each space group's standard setting. Each crystal was relaxed beforehand in r²SCAN+rVV10 in VASP. The learned potential PET-MAD ranked its faces and endings, and with D3 chose the arrangement, and but for magnetic metals and some other magnets set the film's thinning and inner displacements and each slab's far face, which DFT holds as they are. r²SCAN+rVV10 in our DFT code (PAW, 480 eV, dipole correction) relaxed up to 6 Å on each side of the interface, and the same atoms of each slab alone, for up to three pairs of endings. The values are those of the pair with the highest work of separation less the cost of its two cuts, which is the potential's less what the bare slabs gain in DFT. Band edges are those of the unstrained bulk crystals in HSE06, plus any spin–orbit shift from r²SCAN in VASP, lined up by the atoms' potentials in each slab's middle, and followed to the interface along any field there.", "check_against_measurements": {"summary": "The barriers were compared with published measurements on 249 pairs, whatever face was measured and with a pair's two barriers related by its measured gap, and were 0.45 eV off for electrons and 0.53 for holes (root mean square), with the largest misses on wide gaps. Their differences between two substrates under one metal beat predicting none, though for electrons only narrowly without the gaps of over 5 eV, but those between two metals on one substrate didn't: they were 0.44 eV off against 0.38, though 70% of those measured at 0.2 eV or more had the right sign. The works were compared with those of 62 pairs, mostly from liquid drops on ceramics or glass and then raised by 28% (the median by which the solid metals' calculated surface energies exceed their liquids' measured surface tensions), and were 0.76 J/m² too high on average, most of all on nitrides, SiC and diamond, and their differences were worse than predicting none (1.04 against 0.54 J/m²). The dipole is unchecked. Where two metals' barriers were calculated to differ by 0.65 eV or more, the measured difference was typically a third of that, so a ranking of metals is the calculation's, and may not hold in real contacts. The 25 electron barriers that were calculated at 0.6 eV or less, with 1.5 eV or more for holes, were 0.5 eV too low on average. About a fifth of the library was added after this comparison: most of its magnets, ordered alloys and semimetals, every crystal of over 24 atoms, and those with Pr, Nd or a noble gas. Eleven electron barriers with those metals, seven of them Cr's, were then 0.77 eV off, or 0.43 without Cr on BN, which was 2.2 eV too low. Three more were stopped unfinished.", "properties": {"electron barrier": {"bar": "missed, with an error in a change of substrate of 0.63 eV, against a bar of 0.40 and 1.31 for predicting no change", "least_change_taken_as_resolved": "0.65 eV"}, "hole barrier": {"bar": "missed, with an error in a change of substrate of 0.80 eV, against a bar of 0.40 and 1.71 for predicting no change", "least_change_taken_as_resolved": "0.8 eV"}}, "failed": {"a barrier's change between two metals on one substrate": "an error of 0.44 eV, against a bar of 0.40 and 0.38 for predicting no change", "work of separation": "an error in a change of 1.04 J/m², against a bar of 0.45 and 0.54 for predicting no change"}}, "known_limit": "Against measurements of liquid metals on crystals with a gap, this method's works of separation did worse than predicting no change. They are those of ideal, clean faces, and can be many times the measured ones, above all on diamond, SiC and nitrides.", "warnings": ["Under this face, AlGaN₂'s ordered cell has planes with unlike shares of Ga and Al, where a random alloy's are alike. So its bare levels and the values belong to this ordering and ending, and needn't be the alloy's.", "AlGaN₂ is a small ordered cell, which stands for a crystal whose mixed atoms are usually disordered. Its gap and band edges may differ from a random one's by a few tenths of an eV.", "Nothing tests how far the two crystals would react in time, or whether this interface could be grown. Other faces, endings or oxygen contents can give very different values."], "substrate": {"formula": "AlGaN2", "space_group": "Pmc2_1", "lattice_lengths_A": [3.141, 5.435, 5.088], "face": "(010)", "cells_in_the_ending": 1, "outer_planes_before_relaxing": "GaN, AlN at 0.9 Å, AlN at 2.7 Å", "on_the_relaxed_bare_face": "each element's outermost atom lies at a depth of 0.0 Å for N, 0.2 Å for Ga and 0.8 Å for Al", "hse06_gap_eV": 4.39, "r2scan_rvv10_gap_without_spin_orbit_coupling_eV": 3.55, "spin_orbit_coupling_included": true, "bare_ionisation_energy_eV": 6.84, "bare_electron_affinity_eV": 2.45}, "film": {"formula": "V3B4", "space_group": "Immm", "lattice_lengths_A": [2.967, 3.022, 13.148], "face": "(001)", "cells_in_the_ending": 1, "outer_planes_before_relaxing": "V, B at 0.7 Å, B at 1.6 Å, V at 2.5 Å", "on_the_relaxed_bare_face": "each element's outermost atom lies at a depth of 0.0 Å for V and 0.5 Å for B", "note": "The lattice lengths are the unstrained crystal's, and the bare levels the strained film's.", "bare_work_function_eV": 3.84}, "fit": "5 cells of V₃B₄(001) on 3 of AlGaN₂(010), with [010] along [100], in 47.9 Å² and 166 atoms; the film is strained by +4.0% and +2.9% in the plane and −1.1% along its normal", "values": {"electron_barrier_eV": 2.03, "hole_barrier_eV": 2.36, "work_of_separation_J_per_m2": 3.04, "shortest_distance_across_A": 1.99, "interface_dipole_eV": -0.64}, "standard_errors": {}, "definitions": {"electron_barrier_eV": "The substrate's conduction edge less the Fermi level.", "hole_barrier_eV": "The Fermi level less the substrate's valence edge.", "work_of_separation_J_per_m2": "The energy to part the interface into two relaxed slabs, with the film still strained.", "shortest_distance_across_A": "The shortest distance between an atom of the substrate and one of the film.", "interface_dipole_eV": "How far joining raises the film's levels against the substrate's, from where a common vacuum level puts them."}, "search": ["the learned potential PET-MAD, with D3's dispersion, relaxed 32 placings, and has a work of separation of 3.14 J/m² for this one", "AlGaN₂ ends, before relaxing and in one cell of its face, in GaN, AlN at 0.9 Å, AlN at 2.7 Å", "V₃B₄ ends, before relaxing and in one cell of its face, in V, B at 0.7 Å, B at 1.6 Å, V at 2.5 Å", "AlGaN₂'s indices are on its ordered cell's axes, and its (010) is the (10-10) face of its parent wurtzite"], "other_endings": [], "bonding": "shortest distance across 1.99 Å (V–N, the film's atom first); contacts within 1.17 times their covalent radii and 0.7 Å of both atoms' shortest: V–N 8.3 per nm² at 1.99–2.41 Å, V–Ga 8.3 per nm² at 2.36–2.69 Å", "structure": {"cell_A": [[3.141, 0.0, 0.0], [0.0, 15.263, 0.0], [0.0, 0.0, 48.0]], "symbols": "Ga N Al N N Al N Ga Ga N Al N N Al N Ga Ga N Al N N Al N Ga Ga N Al N N Al N Ga Ga N Al N N Al N Ga Ga N Al N N Al N Ga Ga N Al N N Al N Ga Ga N Al N N Al N Ga Ga N Al N N Al N Ga Ga N Al N N Al N Ga Ga N Al N N Al N Ga Ga N Al N N Al N Ga V B B V B B V V B B V B B V V B B V B B V V B B V B B V V B B V B B V V B B V B B V V B B V B B V V B B V B B V V B B V B B V V B B V B B V", "substrate_atoms": 96, "positions_from_the_learned_potential_A": [[3.14, 0.17, 7.67], [0.0, 1.96, 7.46], [1.57, 2.53, 8.22], [1.57, 4.42, 8.33], [1.57, 1.89, 10.06], [1.57, 0.01, 10.15], [3.14, 4.5, 10.97], [3.14, 2.53, 10.99], [0.0, 0.0, 12.83], [0.0, 1.96, 12.86], [1.57, 2.54, 13.73], [1.57, 4.43, 13.77], [1.57, 1.89, 15.5], [1.57, 0.0, 15.53], [0.0, 4.51, 16.41], [0.0, 2.55, 16.43], [0.0, 0.0, 18.26], [0.0, 1.96, 18.29], [1.57, 2.54, 19.17], [1.57, 4.43, 19.2], [1.57, 1.89, 20.93], [1.57, 0.0, 20.97], [0.0, 4.51, 21.84], [0.0, 2.55, 21.87], [3.14, 0.01, 23.72], [0.0, 1.97, 23.73], [1.57, 2.54, 24.6], [1.57, 4.44, 24.7], [1.57, 1.84, 26.33], [1.57, 15.2, 26.53], [3.14, 4.45, 27.4], [0.0, 2.41, 27.29], [3.14, 5.26, 7.67], [0.0, 7.05, 7.46], [1.57, 7.62, 8.22], [1.57, 9.51, 8.33], [1.57, 6.98, 10.06], [1.57, 5.1, 10.15], [3.14, 9.59, 10.97], [3.14, 7.62, 10.99], [0.0, 5.09, 12.83], [0.0, 7.05, 12.86], [1.57, 7.63, 13.73], [1.57, 9.52, 13.77], [1.57, 6.98, 15.5], [1.57, 5.09, 15.53], [0.0, 9.6, 16.41], [0.0, 7.63, 16.43], [0.0, 5.09, 18.26], [0.0, 7.05, 18.29], [1.57, 7.63, 19.17], [1.57, 9.52, 19.2], [1.57, 6.98, 20.93], [1.57, 5.09, 20.97], [0.0, 9.6, 21.84], [0.0, 7.63, 21.87], [3.14, 5.07, 23.72], [0.0, 7.03, 23.72], [1.57, 7.61, 24.56], [1.57, 9.51, 24.6], [1.57, 7.0, 26.34], [1.57, 5.08, 26.5], [0.0, 9.72, 27.24], [0.0, 7.74, 27.24], [3.14, 10.35, 7.67], [0.0, 12.14, 7.46], [1.57, 12.71, 8.22], [1.57, 14.6, 8.33], [1.57, 12.07, 10.06], [1.57, 10.19, 10.15], [3.14, 14.67, 10.97], [3.14, 12.71, 10.99], [0.0, 10.18, 12.83], [0.0, 12.14, 12.86], [1.57, 12.72, 13.73], [1.57, 14.61, 13.77], [1.57, 12.06, 15.5], [1.57, 10.18, 15.53], [0.0, 14.68, 16.41], [0.0, 12.72, 16.43], [0.0, 10.18, 18.26], [0.0, 12.14, 18.29], [1.57, 12.72, 19.17], [1.57, 14.61, 19.2], [1.57, 12.06, 20.93], [1.57, 10.18, 20.97], [0.0, 14.68, 21.84], [0.0, 12.72, 21.87], [3.14, 10.18, 23.67], [0.0, 12.14, 23.7], [1.57, 12.75, 24.51], [1.57, 14.62, 24.7], [1.57, 12.06, 26.22], [1.57, 10.2, 26.33], [3.14, 14.67, 27.53], [0.0, 12.58, 27.17], [1.57, 5.39, 40.54], [3.14, 6.92, 40.06], [3.14, 5.39, 39.11], [1.57, 6.92, 38.22], [3.14, 5.39, 37.38], [3.14, 6.92, 36.46], [1.57, 8.44, 35.83], [3.14, 6.92, 34.17], [1.57, 8.46, 33.54], [1.57, 6.92, 32.65], [3.14, 5.37, 31.82], [1.57, 6.93, 30.94], [1.57, 8.42, 29.97], [3.14, 6.8, 29.53], [1.57, 8.45, 40.54], [3.14, 9.97, 40.06], [3.14, 8.45, 39.11], [1.57, 9.97, 38.22], [3.14, 8.44, 37.38], [3.14, 9.97, 36.46], [1.57, 11.5, 35.83], [3.14, 9.97, 34.17], [1.57, 11.49, 33.54], [1.57, 9.97, 32.59], [3.14, 8.46, 31.77], [1.57, 9.98, 30.82], [1.57, 11.52, 29.94], [0.0, 9.93, 29.2], [1.57, 11.5, 40.54], [3.14, 13.02, 40.06], [3.14, 11.5, 39.11], [1.57, 13.02, 38.22], [3.14, 11.5, 37.38], [3.14, 13.02, 36.46], [1.57, 14.55, 35.83], [3.14, 13.02, 34.17], [1.57, 14.55, 33.55], [1.57, 13.02, 32.63], [3.14, 11.49, 31.74], [1.57, 13.01, 30.91], [1.57, 14.57, 30.12], [0.0, 13.23, 29.46], [1.57, 14.55, 40.54], [3.14, 0.81, 40.06], [3.14, 14.55, 39.11], [1.57, 0.81, 38.22], [3.14, 14.55, 37.38], [3.14, 0.81, 36.46], [1.57, 2.34, 35.83], [3.14, 0.81, 34.17], [1.57, 2.34, 33.55], [1.57, 0.83, 32.62], [3.14, 14.57, 31.82], [1.57, 0.86, 30.88], [1.57, 2.34, 29.92], [0.0, 0.65, 29.34], [1.57, 2.34, 40.54], [3.14, 3.86, 40.06], [3.14, 2.34, 39.11], [1.57, 3.86, 38.22], [3.14, 2.34, 37.38], [3.14, 3.87, 36.46], [1.57, 5.39, 35.83], [3.14, 3.87, 34.17], [1.57, 5.39, 33.55], [1.57, 3.85, 32.62], [3.14, 2.34, 31.75], [1.57, 3.83, 30.89], [1.57, 5.37, 30.07], [0.0, 3.96, 29.32]], "relaxed_positions_A": [[3.14, 0.17, 7.67], [0.0, 1.96, 7.46], [1.57, 2.53, 8.22], [1.57, 4.42, 8.33], [1.57, 1.89, 10.06], [1.57, 0.01, 10.15], [3.14, 4.5, 10.97], [3.14, 2.53, 10.99], [0.0, 0.0, 12.83], [0.0, 1.96, 12.86], [1.57, 2.54, 13.73], [1.57, 4.43, 13.77], [1.57, 1.89, 15.5], [1.57, 0.0, 15.53], [0.0, 4.51, 16.41], [0.0, 2.55, 16.43], [0.0, 0.0, 18.26], [0.0, 1.96, 18.29], [1.57, 2.54, 19.17], [1.57, 4.43, 19.2], [1.57, 1.89, 20.93], [1.57, 0.0, 20.97], [0.0, 4.51, 21.84], [0.0, 2.55, 21.87], [3.14, 0.02, 23.73], [-0.0, 1.97, 23.72], [1.57, 2.54, 24.61], [1.57, 4.44, 24.71], [1.57, 1.82, 26.33], [1.57, 15.19, 26.55], [3.14, 4.44, 27.4], [-0.0, 2.4, 27.31], [3.14, 5.26, 7.67], [0.0, 7.05, 7.46], [1.57, 7.62, 8.22], [1.57, 9.51, 8.33], [1.57, 6.98, 10.06], [1.57, 5.1, 10.15], [3.14, 9.59, 10.97], [3.14, 7.62, 10.99], [0.0, 5.09, 12.83], [0.0, 7.05, 12.86], [1.57, 7.63, 13.73], [1.57, 9.52, 13.77], [1.57, 6.98, 15.5], [1.57, 5.09, 15.53], [0.0, 9.6, 16.41], [0.0, 7.63, 16.43], [0.0, 5.09, 18.26], [0.0, 7.05, 18.29], [1.57, 7.63, 19.17], [1.57, 9.52, 19.2], [1.57, 6.98, 20.93], [1.57, 5.09, 20.97], [0.0, 9.6, 21.84], [0.0, 7.63, 21.87], [3.14, 5.07, 23.73], [-0.0, 7.03, 23.71], [1.57, 7.61, 24.57], [1.57, 9.5, 24.59], [1.57, 7.0, 26.35], [1.57, 5.08, 26.53], [-0.0, 9.72, 27.21], [-0.0, 7.76, 27.27], [3.14, 10.35, 7.67], [0.0, 12.14, 7.46], [1.57, 12.71, 8.22], [1.57, 14.6, 8.33], [1.57, 12.07, 10.06], [1.57, 10.19, 10.15], [3.14, 14.67, 10.97], [3.14, 12.71, 10.99], [0.0, 10.18, 12.83], [0.0, 12.14, 12.86], [1.57, 12.72, 13.73], [1.57, 14.61, 13.77], [1.57, 12.06, 15.5], [1.57, 10.18, 15.53], [0.0, 14.68, 16.41], [0.0, 12.72, 16.43], [0.0, 10.18, 18.26], [0.0, 12.14, 18.29], [1.57, 12.72, 19.17], [1.57, 14.61, 19.2], [1.57, 12.06, 20.93], [1.57, 10.18, 20.97], [0.0, 14.68, 21.84], [0.0, 12.72, 21.87], [3.14, 10.18, 23.68], [-0.0, 12.14, 23.69], [1.57, 12.75, 24.52], [1.57, 14.62, 24.7], [1.57, 12.05, 26.22], [1.57, 10.19, 26.33], [3.14, 14.69, 27.55], [-0.0, 12.5, 27.2], [1.57, 5.38, 40.56], [3.14, 6.91, 40.08], [3.14, 5.38, 39.12], [1.57, 6.91, 38.24], [3.14, 5.38, 37.4], [3.14, 6.91, 36.48], [1.57, 8.43, 35.84], [3.14, 6.91, 34.19], [1.57, 8.44, 33.54], [1.57, 6.91, 32.65], [3.14, 5.36, 31.83], [1.57, 6.91, 30.94], [1.57, 8.41, 29.98], [3.14, 6.78, 29.51], [1.57, 8.43, 40.56], [3.14, 9.96, 40.08], [3.14, 8.43, 39.12], [1.57, 9.96, 38.24], [3.14, 8.43, 37.4], [3.14, 9.96, 36.48], [1.57, 11.49, 35.84], [3.14, 9.96, 34.19], [1.57, 11.48, 33.54], [1.57, 9.96, 32.59], [3.14, 8.45, 31.76], [1.57, 9.97, 30.81], [1.57, 11.5, 29.93], [-0.0, 9.91, 29.2], [1.57, 11.49, 40.56], [3.14, 13.01, 40.08], [3.14, 11.49, 39.12], [1.57, 13.01, 38.24], [3.14, 11.48, 37.4], [3.14, 13.01, 36.48], [1.57, 14.54, 35.84], [3.14, 13.01, 34.19], [1.57, 14.54, 33.56], [1.57, 13.01, 32.64], [3.14, 11.47, 31.73], [1.57, 12.99, 30.91], [1.57, 14.56, 30.13], [-0.0, 13.21, 29.45], [1.57, 14.54, 40.56], [3.14, 0.8, 40.08], [3.14, 14.54, 39.12], [1.57, 0.8, 38.24], [3.14, 14.54, 37.4], [3.14, 0.8, 36.48], [1.57, 2.33, 35.84], [3.14, 0.8, 34.19], [1.57, 2.33, 33.55], [1.57, 0.81, 32.63], [3.14, 14.56, 31.81], [1.57, 0.84, 30.88], [1.57, 2.32, 29.94], [-0.0, 0.61, 29.32], [1.57, 2.33, 40.56], [3.14, 3.85, 40.08], [3.14, 2.33, 39.12], [1.57, 3.85, 38.24], [3.14, 2.33, 37.4], [3.14, 3.85, 36.48], [1.57, 5.38, 35.84], [3.14, 3.85, 34.19], [1.57, 5.38, 33.56], [1.57, 3.84, 32.63], [3.14, 2.33, 31.74], [1.57, 3.82, 30.89], [1.57, 5.35, 30.08], [-0.0, 3.97, 29.34]], "largest_force_eV_per_A": 0.037}, "run_times": ["structure search with the learned potential PET-MAD and D3 (166 atoms): 270 s on 16 vCPUs (Intel Xeon).", "r²SCAN+rVV10 potentials and edges of a bulk crystal in our DFT code (8 atoms): 5 s on 16 vCPUs (AMD EPYC).", "HSE06 band edges of a bulk crystal in our DFT code (8 atoms): 7 s on 16 vCPUs (AMD EPYC).", "r²SCAN+rVV10 relaxation of a slab in our DFT code, 3 runs (70 to 166 atoms): 106 to 1,005 s each on 16 vCPUs (Intel Xeon).", "r²SCAN+rVV10 single point of a slab in our DFT code, 3 runs (70 to 166 atoms): 75 to 249 s each on 16 vCPUs (Intel Xeon)."]}